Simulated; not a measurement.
{"material": "R3m MoS₂(0001) on Fm-3m ZrO₂(111)", "family": "junctions of semiconductors and insulators", "design": {"substrate": "ZrO2 Fm-3m", "film": "MoS2 R3m", "fit": 1}, "method": "One abrupt interface between two stoichiometric slabs in vacuum, at 0 K, with the film strained to the substrate. Each crystal was relaxed beforehand in r²SCAN+rVV10 in VASP. The learned potential PET-MAD ranked its faces and endings, and with D3 chose the arrangement, and but for a ferromagnet set the film's thinning and inner displacements and each slab's far face, which DFT holds as they are. r²SCAN+rVV10 in our DFT code (PAW, 480 eV, dipole correction) relaxed up to 6 Å on each side of the interface, and the same atoms of each slab alone, for up to three pairs of endings. The values are those of the pair with the highest work of separation less what its two cuts cost in the potential. Band edges are those of the unstrained bulk crystals in HSE06, plus any spin–orbit shift from r²SCAN in VASP, lined up by the atoms' potentials in each slab's middle, and followed to the interface along any field there.", "check_against_measurements": {"summary": "The valence offsets were compared with published measurements on 103 pairs, whatever face was measured, and the conduction offsets on 40, many of them derived from measured gaps. They were 0.91 and 0.93 eV off (root mean square). Half of the valence offsets were within 0.38 eV, but 19 missed by over 1 eV, and the worst by 3.9 eV. Sorted afterwards, those with a face that is said to be made neutral by a partly filled plane, or with a warning of a field, did no better than predicting no change, and those with a gap of over 6 eV were about 1.2 eV off. The work and the dipole are unchecked. About a fifth of the library was added after this comparison: most of its magnets, ordered alloys and semimetals, every crystal of over 24 atoms, and those with Pr, Nd or a noble gas.", "properties": {"valence offset": {"bar": "missed, with a mean error in a change of 0.92 eV, against a bar of 0.35 and 1.76 for predicting no change", "least_change_taken_as_resolved": "0.95 eV"}, "conduction offset": {"bar": "missed, with a mean error in a change of 0.70 eV, against a bar of 0.35 and 1.42 for predicting no change", "least_change_taken_as_resolved": "0.95 eV"}}}, "known_limit": "Our DFT code often warns that a k-mesh, which is shifted off Γ, lacks the crystal's symmetry. For 107 bulk crystals with that warning, the HSE06 gaps were within 0.1 eV of VASP's. Its effect on the slabs is untested.", "warnings": ["Nothing tests whether the two crystals would react, or whether this interface could be grown. Other faces, endings or oxygen contents can give very different values."], "substrate": {"formula": "ZrO2", "space_group": "Fm-3m", "lattice_lengths_A": [5.081, 5.081, 5.081], "face": "(111)", "cells_in_the_ending": 1, "outer_planes_before_relaxing": "O, Zr at 0.7 Å, O at 1.5 Å, O at 2.9 Å", "hse06_gap_eV": 5.0, "spin_orbit_coupling_included": true, "bare_ionisation_energy_eV": 7.88, "bare_electron_affinity_eV": 2.89}, "film": {"formula": "MoS2", "space_group": "R3m", "lattice_lengths_A": [3.178, 3.178, 18.608], "face": "(0001)", "cells_in_the_ending": 1, "outer_planes_before_relaxing": "S, Mo at 1.6 Å", "hse06_gap_eV": 1.41, "spin_orbit_coupling_included": true, "bare_ionisation_energy_eV": 5.63, "bare_electron_affinity_eV": 4.22}, "fit": "4 cells of MoS₂(0001) on 3 of ZrO₂(111), with [11-20] along [1-21], in 33.5 Å² and 111 atoms; the film is strained by −2.1% and −2.1% in the plane and +1.3% along its normal", "values": {"valence_offset_eV": 2.33, "conduction_offset_eV": -1.26, "work_of_separation_J_per_m2": 0.35, "shortest_distance_across_A": 3.05, "interface_dipole_eV": 0.08, "alignment": "straddling (type I), with the lower conduction edge in MoS₂ and the higher valence edge in MoS₂"}, "standard_errors": {}, "definitions": {"valence_offset_eV": "The film's valence edge less the substrate's.", "conduction_offset_eV": "The film's conduction edge less the substrate's.", "work_of_separation_J_per_m2": "The energy to part the interface into two relaxed slabs, with the film still strained.", "shortest_distance_across_A": "The shortest distance between an atom of the substrate and one of the film.", "interface_dipole_eV": "How far joining raises the film's levels against the substrate's, from where a common vacuum level puts them."}, "search": ["the learned potential PET-MAD, with D3's dispersion, relaxed 32 placings, and has a work of separation of 0.44 J/m² for this one", "ZrO₂ ends, before relaxing and in one cell of its face, in O, Zr at 0.7 Å, O at 1.5 Å, O at 2.9 Å", "MoS₂ ends, before relaxing and in one cell of its face, in S, Mo at 1.6 Å"], "other_endings": [], "bonding": "shortest distance across 3.05 Å (S–O, the film's atom first); contacts within 1.17 times their covalent radii and 0.7 Å of both atoms' shortest: none", "structure": {"cell_A": [[0.0, 6.223, 0.0], [-5.389, -3.111, 0.0], [0.0, 0.0, 57.6]], "symbols": "O Zr O O Zr O O Zr O O Zr O O Zr O O Zr O O Zr O O Zr O O Zr O O Zr O O Zr O O Zr O O Zr O O Zr O O Zr O O Zr O O Zr O O Zr O O Zr O O Zr O O Zr O S Mo S S Mo S S Mo S S Mo S S Mo S S Mo S S Mo S S Mo S S Mo S S Mo S S Mo S S Mo S S Mo S S Mo S S Mo S S Mo S", "substrate_atoms": 63, "positions_from_the_learned_potential_A": [[-3.59, 2.07, 6.95], [-3.59, -0.01, 7.75], [-1.79, 1.04, 8.49], [-3.59, -0.0, 9.9], [-1.8, 1.03, 10.64], [-3.59, 2.07, 11.37], [-1.8, 1.04, 12.84], [-3.59, 2.07, 13.57], [-3.59, 0.0, 14.31], [-3.59, 2.07, 15.77], [-3.59, -0.0, 16.51], [-1.8, 1.04, 17.24], [-3.59, -0.0, 18.71], [-1.8, 1.04, 19.44], [-3.59, 2.07, 20.17], [-1.79, 1.04, 21.65], [-3.6, 2.08, 22.37], [-3.59, 0.01, 23.11], [-3.57, 2.06, 24.54], [-3.6, 0.01, 25.24], [-1.75, 1.03, 26.04], [-5.39, -1.04, 6.95], [-0.0, 6.21, 7.75], [-3.59, 4.15, 8.49], [-5.39, 3.11, 9.9], [-3.6, -2.08, 10.64], [-5.39, -1.04, 11.37], [-3.59, -2.07, 12.84], [-5.39, -1.04, 13.57], [-0.0, 0.0, 14.31], [-5.39, -1.04, 15.77], [-0.0, 0.0, 16.51], [-3.59, -2.07, 17.24], [-0.0, 0.0, 18.71], [-3.59, -2.07, 19.44], [-5.39, -1.04, 20.17], [-3.6, -2.07, 21.65], [-0.0, 2.08, 22.36], [-5.39, 3.11, 23.14], [-5.39, -1.0, 24.51], [-5.39, -3.1, 25.29], [-3.64, -2.07, 26.04], [-1.79, 5.19, 6.95], [-1.8, 3.1, 7.75], [-5.39, 1.04, 8.49], [-1.8, 3.11, 9.9], [-0.0, 4.15, 10.64], [-1.8, 5.18, 11.37], [-0.0, 4.15, 12.84], [-1.8, 5.19, 13.57], [-1.8, 3.11, 14.31], [-1.8, 5.19, 15.77], [-1.8, 3.11, 16.51], [-0.0, 4.15, 17.24], [-1.8, 3.11, 18.71], [0.0, 4.15, 19.44], [-1.8, 5.19, 20.17], [-5.39, 1.04, 21.65], [-1.79, -1.03, 22.37], [-1.8, 3.12, 23.11], [-1.82, -1.05, 24.53], [-1.79, 3.12, 25.24], [-0.0, 4.16, 26.05], [-0.04, 5.57, 50.65], [-4.53, -2.21, 49.07], [-0.04, 5.57, 47.5], [-1.83, -0.65, 44.46], [-0.93, 0.9, 42.89], [-1.83, -0.65, 41.32], [-0.93, 0.9, 38.18], [-0.03, 5.57, 36.61], [-0.93, 0.9, 35.04], [-0.03, 5.55, 32.02], [-4.52, -2.24, 30.45], [-0.03, 5.56, 28.88], [-0.04, 2.46, 50.65], [-4.53, 0.91, 49.07], [-0.04, 2.46, 47.5], [-1.83, 2.46, 44.46], [-0.93, 4.01, 42.89], [-1.83, 2.46, 41.32], [-0.93, 4.01, 38.18], [-0.03, 2.46, 36.61], [-0.93, 4.01, 35.04], [-0.03, 2.43, 32.03], [-4.53, 0.87, 30.45], [-0.02, 2.43, 28.87], [-2.73, 4.02, 50.65], [-1.83, -0.65, 49.07], [-2.73, 4.02, 47.5], [-4.52, -2.21, 44.46], [-3.62, -0.65, 42.89], [-4.52, -2.21, 41.32], [-3.62, -0.65, 38.18], [-2.73, 4.01, 36.61], [-3.62, -0.65, 35.04], [-2.72, 3.99, 32.02], [-1.82, -0.68, 30.45], [-2.7, 3.98, 28.88], [-2.73, 0.91, 50.65], [-1.83, 2.46, 49.07], [-2.73, 0.91, 47.5], [-4.52, 0.9, 44.46], [-3.62, 2.46, 42.89], [-4.52, 0.9, 41.32], [-3.62, 2.46, 38.18], [-2.73, 0.9, 36.61], [-3.62, 2.46, 35.04], [-2.73, 0.87, 32.02], [-1.82, 2.42, 30.45], [-2.74, 0.86, 28.88]], "relaxed_positions_A": [[-3.59, 2.07, 6.95], [-3.59, -0.01, 7.75], [-1.79, 1.04, 8.49], [-3.59, -0.0, 9.9], [-1.8, 1.03, 10.64], [-3.59, 2.07, 11.37], [-1.8, 1.04, 12.84], [-3.59, 2.07, 13.57], [-3.59, 0.0, 14.31], [-3.59, 2.07, 15.77], [-3.59, 0.0, 16.51], [-1.8, 1.04, 17.24], [-3.59, 0.0, 18.71], [-1.8, 1.04, 19.44], [-3.59, 2.07, 20.17], [-1.79, 1.03, 21.65], [-3.6, 2.08, 22.38], [-3.59, 0.0, 23.11], [-3.57, 2.06, 24.53], [-3.6, -0.0, 25.24], [-1.76, 1.03, 26.03], [-5.39, -1.04, 6.95], [-0.0, 6.21, 7.75], [-3.59, 4.15, 8.49], [-5.39, 3.11, 9.9], [-3.6, -2.08, 10.64], [-5.39, -1.04, 11.37], [-3.59, -2.07, 12.84], [-5.39, -1.04, 13.57], [0.0, 0.0, 14.31], [-5.39, -1.04, 15.77], [0.0, 0.0, 16.51], [-3.59, -2.07, 17.24], [0.0, 0.0, 18.71], [-3.59, -2.07, 19.44], [-5.39, -1.04, 20.17], [-3.6, -2.08, 21.65], [0.0, 2.07, 22.37], [-5.39, 3.11, 23.14], [-5.39, -1.01, 24.51], [-5.39, -3.11, 25.29], [-3.63, -2.08, 26.03], [-1.79, 5.19, 6.95], [-1.8, 3.1, 7.75], [-5.39, 1.04, 8.49], [-1.8, 3.11, 9.9], [-0.0, 4.15, 10.64], [-1.8, 5.18, 11.37], [0.0, 4.15, 12.84], [-1.8, 5.19, 13.57], [-1.8, 3.11, 14.31], [-1.8, 5.19, 15.77], [-1.8, 3.11, 16.51], [0.0, 4.15, 17.24], [-1.8, 3.11, 18.71], [0.0, 4.15, 19.44], [-1.8, 5.19, 20.17], [-5.39, 1.04, 21.65], [-1.79, -1.04, 22.38], [-1.8, 3.11, 23.11], [-1.81, -1.05, 24.53], [-1.79, 3.11, 25.24], [0.0, 4.15, 26.04], [-0.03, 5.56, 50.8], [-4.52, -2.22, 49.22], [-0.03, 5.56, 47.65], [-1.82, -0.67, 44.61], [-0.92, 0.88, 43.04], [-1.82, -0.67, 41.47], [-0.92, 0.88, 38.33], [-0.03, 5.55, 36.76], [-0.92, 0.88, 35.19], [-0.02, 5.55, 32.08], [-4.51, -2.22, 30.5], [-0.02, 5.56, 28.92], [-0.03, 2.44, 50.8], [-4.52, 0.89, 49.22], [-0.03, 2.44, 47.65], [-1.82, 2.44, 44.61], [-0.92, 3.99, 43.04], [-1.82, 2.44, 41.47], [-0.92, 4.0, 38.33], [-0.03, 2.44, 36.76], [-0.92, 3.99, 35.19], [-0.02, 2.44, 32.08], [-4.52, 0.88, 30.5], [-0.02, 2.43, 28.92], [-2.72, 4.0, 50.8], [-1.83, -0.67, 49.22], [-2.72, 4.0, 47.65], [-4.52, -2.23, 44.61], [-3.62, -0.67, 43.04], [-4.52, -2.23, 41.47], [-3.62, -0.67, 38.33], [-2.72, 3.99, 36.76], [-3.62, -0.67, 35.19], [-2.71, 3.99, 32.08], [-1.82, -0.67, 30.5], [-2.7, 3.99, 28.93], [-2.72, 0.89, 50.8], [-1.83, 2.44, 49.22], [-2.72, 0.89, 47.65], [-4.52, 0.88, 44.61], [-3.62, 2.44, 43.04], [-4.52, 0.88, 41.47], [-3.62, 2.44, 38.33], [-2.72, 0.88, 36.76], [-3.62, 2.44, 35.19], [-2.72, 0.88, 32.08], [-1.82, 2.43, 30.5], [-2.73, 0.88, 28.93]], "largest_force_eV_per_A": 0.066}, "run_times": ["structure search with the learned potential PET-MAD and D3 (111 atoms): 251 s on 16 vCPUs (AMD EPYC).", "r²SCAN+rVV10 potentials and edges of a bulk crystal in our DFT code, 2 runs (3 atoms): 3 to 9 s each on 16 vCPUs (AMD EPYC).", "HSE06 band edges of a bulk crystal in our DFT code, 2 runs (3 atoms): 7 to 17 s each on 16 vCPUs (AMD EPYC, Intel Xeon).", "r²SCAN+rVV10 relaxation of a slab in our DFT code, 3 runs (48 to 111 atoms): 31 to 303 s each on 16 vCPUs (AMD EPYC).", "r²SCAN+rVV10 single point of a slab in our DFT code, 3 runs (48 to 111 atoms): 42 to 103 s each on 16 vCPUs (AMD EPYC, Intel Xeon)."]}